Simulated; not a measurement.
{"title": "Ordered monolayers of R–COOH (R = butyl) on bare β-Mo₂N(001), with an N-rich top layer", "method": "Plane-wave PAW DFT in VASP 6.6.1, at 0 K with no vibrations. rev-vdW-DF2 relaxed the structures, and r²SCAN+rVV10, optB88-vdW and BEEF-vdW are single points on those. The three vdW-DFs use VASP's recommended PAW datasets at 500 eV, and r²SCAN+rVV10 harder ones at 600 eV. The single points have real-space projectors, a dipole correction and on a metal a finer mesh of k-points than the relaxations. Smearing is Gaussian, of 0.15 eV on a metal and otherwise 0.03, and energies are extrapolated to none. At each density, rigid molecules with extended chains were packed from random starts, the learned potential PET-MAD-S with D3 relaxed and varied the best of those, and DFT relaxed the lowest few. The free molecule is the lowest of up to four conformers, with its chain extended. A second search on the potential began from the lowest arrangements of the heads and their protons that it had found with ethyl tails.", "known_errors": "This kind of calculation missed our marks against measured monolayers, each of which was compared at its measured density, or else at the one with the lowest energy per molecule. For 33 layers the change of work function was off by 0.5 to 0.6 eV (69 to 87%, by the functional), mostly too negative, which is about as poor as guessing one value. Only 8 of those were measured from a clean face, and there rev-vdW-DF2 was off by 0.4 eV (56%). The tilts of 22 were off by 23° (109%), mostly too large. The thicknesses of 13 were off by 18%, and the densities of 18 by 19%, both mostly too small. The energies are unchecked. A second, harder search of 55 random layers found a packing over 0.1 eV lower for 3 of them, by up to 0.3 eV (16%). It moved their changes of work function, which depend strongly on the packing, by about 0.14 eV (12%) on average, and by up to 1.6 eV. Finer k-points moved 16 layers' energies by at most 0.02 eV (0.3% on average). The layer is a perfect crystal with at most three molecules in its cell, on a flat face. So small a cell can space the heads unevenly, which overstates a layer's crowding. A real layer has disordered chains, domains and pinholes, and may rebuild the face, as thiolates do on Cu, Ag and Au by binding adatoms. The search started from the stated form of the head, with acidic protons free to move, so another form may be lower. No barrier to forming the layer, or to its falling apart, was calculated. The energies leave out the entropy that a gas loses on binding, and any solvent, so they don't by themselves say which density forms. ", "face": {"name": "bare β-Mo₂N(001), with an N-rich top layer", "made": "The slab was cut from the bulk crystal, with 4 atomic layers. The lowest 2 are held at the bulk's places. A wide search with a learned potential then found this form, in which the second layer's N have moved up into the top one. In rev-vdW-DF2, in our DFT code and a larger cell, it's 1.7 eV per nm² lower than the relaxed cut. It keeps the lattice constants of r²SCAN+rVV10, and was relaxed again in each layer's own cell.", "caveat": "In r²SCAN+rVV10 this slab can have weak magnetic moments, which may be an artefact of the functional. The values here are with no spin. A layer may bind the face as it was cut so much more strongly as to undo this form, which the search didn't try."}, "molecule": {"formula": "C₅H₁₀O₂", "smiles": "OC(=O)CCCC", "R": "butyl"}, "equation": "R–COOH → RCOO* + ½ H₂", "notation": "* marks what is on the face, and a negative energy is downhill from the clean face and the gas. A tilt is from the face's normal, and the thickness runs from the clean face's highest atom to each molecule's highest, both other than H, and is averaged over the cell's molecules. The change of work function is that of the vacuum level over the face, against that under the slab.", "layers": [{"molecules_per_nm²": 5.54, "area_per_molecule_Å²": 18.0, "molecules_in_the_cell": 1, "k_points": "10×10", "energy_of_the_equation_per_molecule_eV": {"rev-vdW-DF2": -2.38, "r²SCAN+rVV10": -2.6, "optB88-vdW": -2.63, "BEEF-vdW": -1.95}, "energy_per_area_in_rev-vdW-DF2_eV_per_nm²": -13.2, "change_of_work_function_eV": {"rev-vdW-DF2": -0.44, "r²SCAN+rVV10": -0.2, "optB88-vdW": -0.36, "BEEF-vdW": -0.22}, "work_function_of_the_clean_slab_eV": {"rev-vdW-DF2": 4.0, "r²SCAN+rVV10": 3.64, "optB88-vdW": 4.01, "BEEF-vdW": 3.96}, "tilt_of_each_tail_degrees": [28], "thickness_Å": 7.2, "gauche_bonds_within_the_cell's_tails": 0, "each_molecule's_bonds_to_the_face_Å": ["O–Mo 2.12, O–Mo 2.17"], "packings_relaxed_with_the_potential": 185, "DFT's_other_packings_above_it_eV_per_molecule": [0.0, 0.0]}, {"molecules_per_nm²": 3.69, "area_per_molecule_Å²": 27.1, "molecules_in_the_cell": 2, "k_points": "5×7", "energy_of_the_equation_per_molecule_eV": {"rev-vdW-DF2": -2.5, "r²SCAN+rVV10": -2.75, "optB88-vdW": -2.73, "BEEF-vdW": -2.07}, "energy_per_area_in_rev-vdW-DF2_eV_per_nm²": -9.2, "change_of_work_function_eV": {"rev-vdW-DF2": -0.61, "r²SCAN+rVV10": -0.42, "optB88-vdW": -0.55, "BEEF-vdW": -0.43}, "work_function_of_the_clean_slab_eV": {"rev-vdW-DF2": 4.0, "r²SCAN+rVV10": 3.64, "optB88-vdW": 4.01, "BEEF-vdW": 3.96}, "tilt_of_each_tail_degrees": [57, 100], "thickness_Å": 5.1, "gauche_bonds_within_the_cell's_tails": 0, "each_molecule's_bonds_to_the_face_Å": ["O–Mo 2.13, O–Mo 2.18", "O–Mo 2.11, O–Mo 2.19"], "packings_relaxed_with_the_potential": 239, "DFT's_other_packings_above_it_eV_per_molecule": [0.09, 0.1]}], "between_the_densities": {"molecules_per_nm²_with_the_lowest_energy_per_molecule": {"rev-vdW-DF2": 3.69, "r²SCAN+rVV10": 3.69, "optB88-vdW": 3.69, "BEEF-vdW": 3.69}, "one_density_is_within_0.05_eV_of_the_lowest_in_every_method": true, "energy_of_each_added_molecule_eV": {"from 3.69 to 5.54 per nm²": {"rev-vdW-DF2": -2.1, "r²SCAN+rVV10": -2.3, "optB88-vdW": -2.4, "BEEF-vdW": -1.7}}, "note": "An added molecule's energy is a small difference between two layers, which magnifies their errors several times."}, "structure_of_one_layer": {"molecules_per_nm²": 5.54, "cell_Å": [[3.004, -3.004, 0.0], [3.004, 3.004, 0.0], [0.0, 0.0, 36.0]], "atoms_Å": ["Mo 3.00 0.00 1.00 held", "N 1.50 -1.50 1.11 held", "Mo 0.00 0.00 1.22 held", "Mo 1.50 1.50 2.97 held", "N 3.00 0.00 3.09 held", "Mo 1.50 -1.50 3.20 held", "Mo 3.01 3.03 5.07", "Mo 3.00 -0.00 5.13", "Mo 1.37 -1.49 7.02", "N 3.00 3.13 7.09", "Mo 1.63 1.50 7.02", "N 3.00 -0.11 7.18", "O 1.88 1.44 9.17", "C 3.02 1.27 9.70", "O 4.15 1.48 9.12", "C 3.13 0.66 11.07", "C 1.99 0.85 12.07", "C 2.24 0.02 13.33", "C 1.18 0.19 14.42", "H 4.09 0.96 11.51", "H 3.23 -0.42 10.83", "H 1.90 1.92 12.34", "H 1.03 0.56 11.60", "H 2.31 -1.04 13.05", "H 3.23 0.29 13.75", "H 1.39 -0.46 15.29", "H 1.13 1.23 14.79", "H 0.17 -0.08 14.05"]}, "run_times": ["rev-vdW-DF2 relaxation of a molecule in VASP, with the learned potential PET-MAD-S choosing the steps, 2 runs (17 atoms): 191 to 204 s each on 32 vCPUs (AMD EPYC).", "single points of a molecule in VASP, in rev-vdW-DF2, optB88-vdW, BEEF-vdW (17 atoms): 233 s on 32 vCPUs (AMD EPYC).", "single points of a molecule in VASP, in r²SCAN+rVV10 (17 atoms): 247 s on 32 vCPUs (Intel Xeon).", "rev-vdW-DF2 relaxation of a molecule in VASP, with the learned potential PET-MAD-S choosing the steps (2 atoms): 160 s on 8 vCPUs (AMD EPYC).", "single points of a molecule in VASP, in rev-vdW-DF2, optB88-vdW, BEEF-vdW (2 atoms): 206 s on 8 vCPUs (AMD EPYC).", "single points of a molecule in VASP, in r²SCAN+rVV10 (2 atoms): 183 s on 8 vCPUs (AMD EPYC).", "search over packings with the learned potential PET-MAD-S and D3, 6 runs (22 to 28 atoms): 155 to 695 s each on 16 vCPUs (AMD EPYC, Intel Xeon).", "rev-vdW-DF2 relaxation in VASP, with the learned potential PET-MAD-S choosing the steps, 7 runs (12 to 36 atoms): 512 to 2,993 s each on 16 vCPUs (AMD EPYC, Intel Xeon).", "single points in VASP, in rev-vdW-DF2, optB88-vdW, BEEF-vdW, 3 runs (12 to 36 atoms): 614 to 3,283 s each on 16 vCPUs (AMD EPYC, Intel Xeon).", "single points in VASP, in r²SCAN+rVV10, 4 runs (12 to 68 atoms): 955 to 6,379 s each on 32 vCPUs (AMD EPYC, Intel Xeon).", "single points in VASP, in rev-vdW-DF2, with spin (28 atoms): 486 s on 16 vCPUs (AMD EPYC).", "search over packings with the learned potential PET-MAD-S and D3, 6 runs (56 to 68 atoms): 550 to 1,141 s each on 32 vCPUs (AMD EPYC, Intel Xeon).", "rev-vdW-DF2 relaxation in VASP, with the learned potential PET-MAD-S choosing the steps, 3 runs (68 atoms): 1,893 to 2,811 s each on 32 vCPUs (AMD EPYC, Intel Xeon).", "single points in VASP, in rev-vdW-DF2, optB88-vdW, BEEF-vdW (68 atoms): 3,833 s on 32 vCPUs (AMD EPYC).", "single points in VASP, in rev-vdW-DF2, with spin (68 atoms): 1,923 s on 32 vCPUs (Intel Xeon)."]}